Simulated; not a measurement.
{"property": "binding of a point defect to a dislocation", "host": "Ag", "host_structure": "fcc", "dislocation": "1/2⟨110⟩ edge dislocation", "burgers_vector": "1/2⟨110⟩, 2.87 Å long", "line": "⟨112⟩", "glide_plane": "{111}", "defect": "P in place of Ag", "series": ["Substitutes for Ag, and its vacancy, at the 1/2⟨110⟩ edge dislocation in Ag, by defect", "P in place of Ag at the dislocations of Ag, by dislocation", "Substitutional P at the 1/2⟨110⟩ edge dislocation in fcc elements, by host"], "definition": "The defect's energy in the perfect crystal less that at its best place found at the core, each over the same cell without it, so that a positive value means attraction. The defect is defined by the atoms added and removed, and may take any shape.", "cell": "A periodic cell of 744 atoms, 9.9 Å long along the line, has two straight dislocations of opposite sign. Each lies 25 Å from the nearest other, and the cell was strained to cancel its mean normal stresses across the line, which leaves shear stresses of up to 0.5 GPa. Like dislocations repeat every 45 Å on a glide plane, which makes a split or spread core narrower than a lone one. One dislocation takes the defect.", "method": "Plane-wave PAW DFT in our DFT code, at 0 K, with no vibrations or spin–orbit coupling. Every run has a cutoff of 330 eV (the middle of its fade, and below the program's default for many elements), with our DFT code's larger frozen core for Ag, and Gaussian smearing of 0.25 eV. PBEsol relaxed the structures, at its own lattice. The values in r²SCAN and RPBE are single points on those, scaled to each one's own volume. Each supercell's energy follows our DFT code's search for lower electronic states, magnetic ones included. The reference is a perfect supercell of 288 atoms with the same length along the line. Forces are under 0.02 eV/Å, with the atoms over 11 Å across the line from the defect held, on a 1×1×2 k-mesh that is shifted by a quarter step. Half-shifted meshes of 2×2×6 and 3×3×6 in the two cells, run from the same moments with no new search, change PBEsol's binding by -0.02 eV, which is added to each method's value. They also decide between places within 0.08 eV.", "search": "At the core the learned potential PET-MAD made 39 relaxations, from unlike sites and from random leaps. DFT relaxed 5 structures: the lowest of those and some sites picked for their strain or bonding. The perfect crystal was searched likewise, with 1 in DFT.", "known_errors": "This kind of calculation narrowly missed its check against measurements. r²SCAN gave 9 of 13 bindings within a factor of 1.5 (median error 18%), while H in Al, N in Fe, O in Ta and Ag in Al were 36 to 70% too weak. Differences between like cases had 13 of 16 signs right, but a median error of 53%, where 50% was allowed. That covers only the hosts Al, Fe, Ni, Cu, Ag, Ta and W. In a test with embedded-atom potentials, this cell bound a vacancy 16% more strongly in Al and 26% more strongly in Cu than a cell over twice as wide. In 5 DFT repeats, a line at least half as long again changed the binding by 0.015 eV (3%) on average. In 11 random cases, a search twice as wide and from another seed changed none by over 0.03 eV (3%). On nine bindings in Al, Cu, Mo and W, eight of them in smaller cells, r²SCAN in VASP differed by 0.012 eV (2%) on average, and by at most 0.035 eV (9%). On 27 in Al, Nb and Ta it differed by 0.029 eV (4%) on average, and most for Fe, whose moments differed too: by 0.12 eV (14%) in Ta, and by 0.23 eV in Nb, where our DFT code found no binding. In 58 tests of r²SCAN, PBEsol and RPBE on small cells, these settings gave forces within 0.5% of those at 600 eV with the default cores.", "binding_energy_eV": {"PBEsol": 0.25, "r²SCAN": 0.24, "RPBE": 0.23}, "agreement": "All find attraction. They span 0.02 eV, or 8% of their mean size.", "by_place": {"about": "PBEsol's binding at each unlike place that it relaxed, on the relaxations' mesh, plus the finer meshes' change of the best place's binding. So the other rows can be 0.1 eV off.", "columns": ["x from the core's middle (Å)", "y", "the clean site's volume (% over the crystal's)", "nearest atoms", "binding (eV)"], "rows": [[-5.4, -0.9, -2.0, "11 Ag at 2.65–2.98 Å", 0.25], [-4.0, -0.9, -1.9, "11 Ag at 2.65–2.99 Å", 0.25], [-5.5, -3.3, -2.1, "12 Ag at 2.73–2.93 Å", 0.03], [-5.9, 1.6, 5.7, "11 Ag at 2.65–3.25 Å", 0.01], [18.1, -0.4, 0.0, "12 Ag at 2.81–2.87 Å", -0.02, "between the dislocations"]]}, "structures_in_PBEsol": {"about": "Of the main states. Atoms are given in Å from the guest, with z along the line, and at the core y normal to {111}. The crystal's nearest neighbours are 2.87 Å apart. A Löwdin charge depends on its basis, and suits only a comparison of the two places.", "clean_core": {"atoms_unlike_the_crystal's_by_common_neighbour_analysis_in_4.96_ang_of_line": {"hcp": 12, "other": 9}}, "at_the_core": {"ang_from_the_core's_middle": 5.5, "side": "the extra half-plane's (compressed)", "clean_site's_Voronoi_volume_percent_over_the_crystal's": -2.0, "nearest_atoms": "11 Ag at 2.65–2.98 Å", "ang_off_its_site": 0.03, "host_atoms_that_moved_over_0.3_bonds": 0, "Lowdin_charge_e": -0.88, "moment_added_to_the_cell_muB": 0.0, "atoms": ["P 0.00 0.00 0.00", "Ag 2.64 0.04 -0.15", "Ag -2.65 0.13 0.18", "Ag -1.32 0.05 -2.33", "Ag 1.30 0.01 2.35", "Ag -0.64 2.33 1.22", "Ag 0.88 2.32 -1.18", "Ag 1.29 -2.36 -0.81", "Ag -1.47 -2.31 -0.72", "Ag -0.09 -2.37 1.71", "Ag 1.38 -0.02 -2.60", "Ag -1.39 0.01 2.63", "Ag -2.24 2.50 -1.31", "Ag 2.49 2.40 1.35", "Ag 2.69 -2.38 1.63", "Ag -0.08 -2.38 -3.27", "Ag -2.88 -2.27 1.80"]}, "in_the_perfect_crystal": {"nearest_atoms": "12 Ag at 2.84–2.86 Å", "ang_off_its_site": 0.0, "host_atoms_that_moved_over_0.3_bonds": 0, "Lowdin_charge_e": -0.86, "moment_added_to_the_cell_muB": 0.0, "atoms": ["P 0.00 0.00 0.00", "Ag 1.42 2.32 0.82", "Ag -1.43 2.32 0.82", "Ag -1.42 -2.33 -0.82", "Ag -1.42 0.00 -2.47", "Ag 1.43 -2.32 -0.82", "Ag 1.42 0.00 2.47", "Ag 0.00 2.32 -1.65", "Ag -2.85 0.00 0.00", "Ag 0.00 -2.33 1.65", "Ag 2.85 0.00 0.00", "Ag 1.43 0.00 -2.47", "Ag -1.43 0.00 2.48", "Ag -2.88 2.34 -1.66", "Ag 0.00 2.35 3.32", "Ag 0.00 -2.35 -3.32", "Ag 2.88 -2.35 1.66", "Ag 2.88 2.35 -1.66", "Ag -2.88 -2.35 1.66"]}}, "run_times": ["PBEsol relaxation of the host alone in the dipole's cell, with a search for lower electronic states, in our DFT code (744 atoms): 207 s on one H200.", "a search of a defect's sites and shapes, with the learned potential PET-MAD, 2 runs (288 to 744 atoms): 103 to 180 s each on 16 vCPUs (AMD EPYC, Intel Xeon).", "PBEsol relaxation of the defect in the dipole's cell, with a search for lower electronic states, in our DFT code, 5 runs (744 atoms): 202 to 210 s each on one H100.", "PBEsol single point of the host alone in the dipole's cell, on a finer mesh, in our DFT code (744 atoms): 96 s on one H200.", "PBEsol single point of the defect in the dipole's cell, on a finer mesh, in our DFT code, 2 runs (744 atoms): 128 to 146 s each on one H100.", "r²SCAN single point of the defect in the dipole's cell, with a search for lower electronic states, in our DFT code (744 atoms): 317 s on one H100.", "r²SCAN single point of the host alone in the dipole's cell, with a search for lower electronic states, in our DFT code (744 atoms): 300 s on one H100.", "RPBE single point of the defect in the dipole's cell, with a search for lower electronic states, in our DFT code (744 atoms): 193 s on one H100.", "RPBE single point of the host alone in the dipole's cell, with a search for lower electronic states, in our DFT code (744 atoms): 197 s on one H200.", "PBEsol relaxation of the host alone in the perfect supercell, with a search for lower electronic states, in our DFT code (288 atoms): 394 s on 32 vCPUs (AMD EPYC).", "PBEsol relaxation of the defect in the perfect supercell, with a search for lower electronic states, in our DFT code (288 atoms): 30 s on one H100.", "PBEsol single point of the host alone in the perfect supercell, on a finer mesh, in our DFT code (288 atoms): 27 s on one H200.", "PBEsol single point of the defect in the perfect supercell, on a finer mesh, in our DFT code (288 atoms): 46 s on one H100.", "r²SCAN single point of the defect in the perfect supercell, with a search for lower electronic states, in our DFT code (288 atoms): 43 s on one H100.", "r²SCAN single point of the host alone in the perfect supercell, with a search for lower electronic states, in our DFT code (288 atoms): 821 s on 32 vCPUs (AMD EPYC).", "RPBE single point of the defect in the perfect supercell, with a search for lower electronic states, in our DFT code (288 atoms): 28 s on one H100.", "RPBE single point of the host alone in the perfect supercell, with a search for lower electronic states, in our DFT code (288 atoms): 510 s on 32 vCPUs (AMD EPYC)."]}